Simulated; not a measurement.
{"property": "segregation of a dopant, solute or vacancy to a planar fault", "host": "AlN", "host_structure": "wurtzite", "fault": "I2 stacking fault on (0 0 0 1)", "guest": "C on a site of Al, at a charge of +1", "series": ["Guests on sites of Al at the I2 stacking fault on (0 0 0 1) in wurtzite AlN"], "definition": "A segregation energy is that of the cell with the guest at a site, less that with it at the reference, 12.2 Å from the fault's middle. A negative one means that the fault binds the guest. The cell has a uniform background of opposite charge, and no free carriers. The record is for this charge alone, which needn't be the stable one. The fault is polar: in r²SCAN an electron's potential energy steps by −0.576 eV across it, as the height rises towards the cation face. So a positive guest lies 0.576 eV higher anywhere above the fault, until free carriers screen the step. Its energies are shifted to count from the crystal on the other side, with the repeated cell's own field taken out. Every method takes r²SCAN's step, so they agree more than they otherwise would.", "method": "r²SCAN, with plane waves and PAW, in a fixed periodic cell of 240 sites, in which the faults lie 25 Å apart and the guest 10.8 Å from its images. The learned potential PET-MAD, which knows no charge, relaxed 24 starts, with the guest or its neighbours pushed off each site. r²SCAN relaxed every atom, from each ideal site, shaken and without symmetry. The plane waves faded out smoothly about a cutoff of 510 eV, with Gaussian smearing of 0.01 eV, and energies are taken to zero width. The k-mesh was 2×2×1, shifted off Γ. The DFT code's search for lower electronic states ran on each final structure, and included magnetic ones. HSE06 and PBEsol repeated the main sites as single points on r²SCAN's structures, at 480 and 480 eV. The structures were scaled by 1.002 for PBEsol, which brings the pure host to that functional's own volume. There is no spin–orbit coupling, and no vibration or temperature. Neighbours are listed out to 2.30 Å, or to 1.22 times the nearest one's distance if that is more.", "known_errors": "No segregation energy has been checked against a measurement. Wider or longer cells moved ten guests' energies by 0.003 eV (3%) on average, and at most by 0.019. A search with about three times the starts, and harder shakes, changed one of 32 cases drawn at random by over 0.01 eV: an interstitial H, by 0.08. None of those guests had a lone pair.", "segregation_energy_on_the_site_nearest_the_fault's_middle_eV": {"r2SCAN": 0.407, "HSE06": 0.416, "PBEsol": 0.41}, "agreement": "The methods agree on the sign. They span 0.009, or 2% of their mean size.", "lowest_site_near_the_fault": {"height_ang": -4.71, "segregation_energy_eV": {"r2SCAN": 0.013, "HSE06": 0.011, "PBEsol": 0.019}}, "sites": [{"height_ang": 0.3, "segregation_energy_eV": {"r2SCAN": 0.407, "HSE06": 0.416, "PBEsol": 0.41}, "r2SCAN": {"without_the_guest": {"stacking": "cubic", "neighbours_ang": "3 N at 1.894, 1 N at 1.908", "bader_charge_e": 2.49}, "neighbours_ang": "4 N at 1.585", "move_off_the_site_ang": 0.0, "bader_charge_e": 0.97, "gap_on_a_mesh_that_misses_the_band_edges_eV": 4.39}}, {"height_ang": -2.22, "segregation_energy_eV": {"r2SCAN": 0.145, "HSE06": 0.149, "PBEsol": 0.149}, "r2SCAN": {"without_the_guest": {"stacking": "cubic", "neighbours_ang": "3 N at 1.890, 1 N at 1.909", "bader_charge_e": 2.5}, "neighbours_ang": "4 N at 1.581", "move_off_the_site_ang": 0.01, "bader_charge_e": 0.99, "gap_on_a_mesh_that_misses_the_band_edges_eV": 4.55}}, {"height_ang": 2.81, "segregation_energy_eV": {"r2SCAN": 0.553}, "r2SCAN": {"without_the_guest": {"stacking": "hexagonal", "neighbours_ang": "4 N at 1.894", "bader_charge_e": 2.5}, "neighbours_ang": "1 N at 1.566, 3 N at 1.588", "move_off_the_site_ang": 0.01, "bader_charge_e": 0.98, "gap_on_a_mesh_that_misses_the_band_edges_eV": 4.44}}, {"height_ang": -4.71, "segregation_energy_eV": {"r2SCAN": 0.013, "HSE06": 0.011, "PBEsol": 0.019}, "r2SCAN": {"without_the_guest": {"stacking": "hexagonal", "neighbours_ang": "3 N at 1.890, 1 N at 1.896", "bader_charge_e": 2.5}, "neighbours_ang": "1 N at 1.563, 3 N at 1.584", "move_off_the_site_ang": 0.02, "bader_charge_e": 1.0, "gap_on_a_mesh_that_misses_the_band_edges_eV": 4.77}}, {"height_ang": 10.29, "segregation_energy_eV": {"r2SCAN": 0.575}, "r2SCAN": {"without_the_guest": {"stacking": "hexagonal", "neighbours_ang": "3 N at 1.890, 1 N at 1.896", "bader_charge_e": 2.5}, "neighbours_ang": "1 N at 1.560, 3 N at 1.585", "move_off_the_site_ang": 0.02, "bader_charge_e": 1.0, "gap_on_a_mesh_that_misses_the_band_edges_eV": 4.66}}, {"height_ang": -12.18, "role": "the reference", "stands_at_eV": 0.0, "r2SCAN": {"without_the_guest": {"stacking": "hexagonal", "neighbours_ang": "3 N at 1.890, 1 N at 1.896", "bader_charge_e": 2.5}, "neighbours_ang": "1 N at 1.560, 3 N at 1.585", "move_off_the_site_ang": 0.02, "bader_charge_e": 1.0, "gap_on_a_mesh_that_misses_the_band_edges_eV": 4.75}}], "clean_fault_r2SCAN": {"energy_mJ_per_m2": 210, "expansion_along_the_normal_ang": 0.069, "volume_for_each_site_ang3": 10.44}, "perfect_crystal_r2SCAN": {"space_group": "P6_3mc (186)", "unstrained_cell_to_which_the_indices_refer": {"a_ang": 3.107, "b_ang": 3.107, "c_ang": 4.979, "alpha": 90.0, "beta": 90.0, "gamma": 120.0}, "bulk_modulus_at_fixed_shape_and_sites_GPa": 211, "unstrained_gap_eV": 4.91}, "structures_r2SCAN": {"about": "The atoms are those nearest the guest, in Å from it, with z along the fault's normal.", "cell_ang": [[9.321, -5.382, 0.0], [0.0, 10.763, 0.0], [-1.554, -0.897, 24.964]], "at_a_height_of_0.3_ang": ["C 0.000 0.000 0.000", "N -1.297 -0.749 -0.517", "N 0.000 1.497 -0.517", "N 1.297 -0.749 -0.517", "N 0.000 0.000 1.587", "Al 1.550 0.894 2.444", "Al 0.000 -1.789 2.444", "Al -1.549 0.894 2.444", "Al -1.500 -0.866 -2.506", "Al 0.000 1.732 -2.506", "Al 1.501 -0.866 -2.506", "Al 1.559 2.632 0.009", "Al 3.059 0.034 0.009", "Al -1.500 -2.666 0.009", "Al 1.500 -2.666 0.009", "Al -3.059 0.034 0.009", "Al -1.558 2.632 0.009"], "at_the_reference": ["C 0.000 0.000 0.000", "N 0.000 0.000 1.560", "N -1.294 -0.747 -0.528", "N 1.295 -0.747 -0.528", "N 0.000 1.495 -0.528", "Al -1.552 -0.896 2.400", "Al 1.553 -0.896 2.400", "Al 0.000 1.793 2.400", "Al -1.501 -0.867 -2.503", "Al 0.000 1.733 -2.503", "Al 1.501 -0.867 -2.503", "Al 1.566 2.630 -0.011", "Al 3.061 0.041 -0.011", "Al -1.495 -2.671 -0.011", "Al 1.495 -2.671 -0.011", "Al -3.061 0.041 -0.011", "Al -1.566 2.630 -0.011", "N 0.000 0.000 -3.156"]}, "run_times": ["r²SCAN relaxation of the perfect crystal, in the DFT code (4 atoms): 10 s on 8 vCPUs (AMD EPYC).", "r²SCAN relaxation of a fault, with single points of it and of the perfect crystal, in the DFT code, 2 runs (20 to 40 atoms): 39 to 118 s each on 16 vCPUs (AMD EPYC).", "a search of a guest's sites and forms on the learned potential PET-MAD (240 atoms): 160 s on 16 vCPUs (AMD EPYC).", "r²SCAN runs of the wide cell without a guest, in the DFT code, 2 runs (240 atoms): 12 to 79 s each on 16 vCPUs (AMD EPYC).", "r²SCAN relaxation and single point of a guest at one site, in the DFT code, 6 runs (240 atoms): 185 to 331 s each on 16 vCPUs (AMD EPYC, Intel Xeon).", "HSE06 single points on r²SCAN's structures, in the DFT code (240 atoms): 2,265 s on 32 vCPUs (AMD EPYC 9755).", "PBEsol search for the perfect crystal's volume, in the DFT code (4 atoms): 4 s on 8 vCPUs (AMD EPYC).", "PBEsol single points on r²SCAN's structures, in the DFT code, 4 runs (240 atoms): 51 to 216 s each on 16 vCPUs (AMD EPYC, Intel Xeon)."]}